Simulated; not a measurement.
{"series": "Adsorption of the hydrogen halides on β-Si₃N₄(0001) with 6.0 Si–H and 6.0 NH per nm², beyond DFT", "what_changes": "the halogen", "about": "These values are gathered from the members' own records, and the series may have further members that aren't given here. A pair of members is compared in the methods that have both. The methods disagree on it if two put it in opposite orders, each by more than any stated margin, and it's otherwise too close to tell if one is within that margin. Signs are counted likewise. A percentage is null where the mean size is within the margin. Agreement between methods doesn't show that they're right.", "quantities": [{"quantity": "adsorption energy, in eV", "methods_and_checks": ["Plane-wave PAW DFT, with one adsorbate in a periodic slab's cell. A learned potential proposed the poses, r²SCAN+rVV10 relaxed the best, and the other functionals took its lowest structure, which they relaxed again on metals and left as it was elsewhere, so another form may be lower in them. Each value is for the lowest structure found in which the adsorbate stays whole, counted from the clean slab and the free adsorbate, and is negative for binding. A member that reacted in every start, or in effect in its lowest structure, is missing. Reactions weren't searched for and no barrier was calculated, so a member with no remark on a lower product may be only metastable too. Members can also differ in their cell, as each one's coverage shows, and unlike surfaces in their slab's thickness and in how fully they're ended. The methods beyond DFT are single points on r²SCAN+rVV10's structures. The RPA takes the whole slab and PBEsol's orbitals, and rSE adds renormalised single excitations. A CCSD(T)-corrected value is RPA+rSE's on the slab, or failing that r²SCAN+rVV10's, plus CCSD(T)'s difference from it on a capped cluster."], "members": [{"member": "HF", "note": "0.7 per nm²; hydrogen-bonded; in r²SCAN+rVV10 its class is unchecked against measurements; in CCSD(T) its class is unchecked against measurements", "CCSD(T)-corrected": -0.36, "RPA+rSE": -0.48, "RPA": -0.29, "r²SCAN+rVV10": -0.52, "rev-vdW-DF2": -0.43, "RPBE-D3": -0.39, "HSE06-D3": -0.43, "ωB97M-V": -0.42}, {"member": "HCl", "note": "0.7 per nm²; hydrogen-bonded; in r²SCAN+rVV10 its class is unchecked against measurements; in CCSD(T) its class is unchecked against measurements", "CCSD(T)-corrected": -0.26, "RPA+rSE": -0.27, "RPA": -0.2, "r²SCAN+rVV10": -0.34, "rev-vdW-DF2": -0.33, "RPBE-D3": -0.35, "HSE06-D3": -0.36, "ωB97M-V": -0.27}], "agreement": {"margin": 0.05, "all methods": {"on_each_member's_sign": {"agree": 2, "disagree": 0}, "on_each_pair's_order": {"agree": 0, "disagree": 0, "too_close_to_tell": 1}}, "RPA+rSE against CCSD(T)-corrected": {"on_each_member's_sign": {"agree": 2, "disagree": 0}, "on_each_pair's_order": {"agree": 1, "disagree": 0}, "mean_difference": -0.065, "mean_absolute_difference_as_percent_of_the_mean_size": 21.0, "mean_absolute_difference_in_changes_between_members_as_percent_of_their_mean_size": 110.0}, "RPA against CCSD(T)-corrected": {"on_each_member's_sign": {"agree": 2, "disagree": 0}, "on_each_pair's_order": {"agree": 1, "disagree": 0}, "mean_difference": 0.065, "mean_absolute_difference_as_percent_of_the_mean_size": 21.0, "mean_absolute_difference_in_changes_between_members_as_percent_of_their_mean_size": 10.0}, "r²SCAN+rVV10 against CCSD(T)-corrected": {"on_each_member's_sign": {"agree": 2, "disagree": 0}, "on_each_pair's_order": {"agree": 1, "disagree": 0}, "mean_difference": -0.12, "mean_absolute_difference_as_percent_of_the_mean_size": 38.7, "mean_absolute_difference_in_changes_between_members_as_percent_of_their_mean_size": 80.0}, "rev-vdW-DF2 against CCSD(T)-corrected": {"on_each_member's_sign": {"agree": 2, "disagree": 0}, "on_each_pair's_order": {"agree": 1, "disagree": 0}, "mean_difference": -0.07, "mean_absolute_difference_as_percent_of_the_mean_size": 22.6, "mean_absolute_difference_in_changes_between_members_as_percent_of_their_mean_size": 0.0}, "RPBE-D3 against CCSD(T)-corrected": {"on_each_member's_sign": {"agree": 2, "disagree": 0}, "on_each_pair's_order": {"agree": 0, "disagree": 0, "too_close_to_tell": 1}, "mean_difference": -0.06, "mean_absolute_difference_as_percent_of_the_mean_size": 19.4, "mean_absolute_difference_in_changes_between_members_as_percent_of_their_mean_size": 60.0}, "HSE06-D3 against CCSD(T)-corrected": {"on_each_member's_sign": {"agree": 2, "disagree": 0}, "on_each_pair's_order": {"agree": 1, "disagree": 0}, "mean_difference": -0.085, "mean_absolute_difference_as_percent_of_the_mean_size": 27.4, "mean_absolute_difference_in_changes_between_members_as_percent_of_their_mean_size": 30.0}, "ωB97M-V against CCSD(T)-corrected": {"on_each_member's_sign": {"agree": 2, "disagree": 0}, "on_each_pair's_order": {"agree": 1, "disagree": 0}, "mean_difference": -0.035, "mean_absolute_difference_as_percent_of_the_mean_size": 11.3, "mean_absolute_difference_in_changes_between_members_as_percent_of_their_mean_size": 50.0}}}]}